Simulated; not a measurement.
{"series": "Selective deposition: Mo(C₆H₆)₂ [bis(benzene)molybdenum] on a layer of each inhibitor on amorphous SiO₂ with 4.1 OH per nm²", "what_changes": "the inhibitor", "about": "These values are gathered from the members' own records, and the series may have further members that aren't given here. A pair of members is compared in the methods that have both. The methods disagree on it if two put it in opposite orders, each by more than any stated margin, and it's otherwise too close to tell if one is within that margin. Signs are counted likewise. A percentage is null where the mean size is within the margin. Agreement between methods doesn't show that they're right.", "quantities": [{"quantity": "the whole precursor's adsorption energy on the full layer, in eV", "methods_and_checks": ["Plane-wave PAW DFT on slabs in the DFT code. Learned potentials proposed the structures, r²SCAN+rVV10 converged them, and any other method is a single point on those. Energies have no zero-point terms. Each member has the fastest of its searched reactions, by transition-state theory at 250 °C and 10 Pa, so the sort can change along the series. A product can fall back until its by-product leaves, or until a further step uses it up, which is assumed to take a second. An H atom that splits off an arriving molecule on a metal is assumed not to return. The layer is one packing in a small periodic cell, on an ideal slab, and a missing molecule repeats in every cell. A real layer has a range of gaps, and boundaries and dirt, and can spread aside to make room. A co-reactant can also change it, as by hydrolysing a silane's remaining ligands. So these numbers don't say whether a real film grows. No barrier in a layer has been checked against a measurement. Forty cases on layers were searched again, from another seed and with twice the effort. In r²SCAN+rVV10, 76 bound states moved by 0.06 eV on average (5% of the binding), and three were lower by 0.2 to 0.9 eV. 126 reactions' tops moved by 0.15 eV (13% of their mean distance from the gas's level): 12 were lower by 0.2 to 1.3 eV, and 14 higher by 0.2 to 1.0. So the fastest rate at 250 °C moved over a hundredfold on 17 of 75 faces. Both searches share their potentials and their rules for sites, and can miss the same path. These are calculated steps on ideal slabs, and no forecast of whether or where a film grows, even where the methods agree. A rule that we built on such steps called 22 of 50 published cases of selective deposition rightly (44%), where always saying “no selectivity” gets 25."], "members": [{"member": "AcOH [acetic acid]", "r²SCAN+rVV10": -0.7, "rev-vdW-DF2": -0.63, "optB88-vdW": -0.9, "HSE06-D3(BJ)": -0.75}, {"member": "SiMe₃(NMe₂) [(dimethylamino)trimethylsilane]", "r²SCAN+rVV10": -0.6, "rev-vdW-DF2": -0.52, "optB88-vdW": -0.81, "HSE06-D3(BJ)": -0.65, "ωB97M-V": -0.72}]}, {"quantity": "the energy of the fastest reaction's top on the full layer, from the reactants, in eV", "methods_and_checks": ["Plane-wave PAW DFT on slabs in the DFT code. Learned potentials proposed the structures, r²SCAN+rVV10 converged them, and any other method is a single point on those. Energies have no zero-point terms. Each member has the fastest of its searched reactions, by transition-state theory at 250 °C and 10 Pa, so the sort can change along the series. A product can fall back until its by-product leaves, or until a further step uses it up, which is assumed to take a second. An H atom that splits off an arriving molecule on a metal is assumed not to return. The layer is one packing in a small periodic cell, on an ideal slab, and a missing molecule repeats in every cell. A real layer has a range of gaps, and boundaries and dirt, and can spread aside to make room. A co-reactant can also change it, as by hydrolysing a silane's remaining ligands. So these numbers don't say whether a real film grows. No barrier in a layer has been checked against a measurement. Forty cases on layers were searched again, from another seed and with twice the effort. In r²SCAN+rVV10, 76 bound states moved by 0.06 eV on average (5% of the binding), and three were lower by 0.2 to 0.9 eV. 126 reactions' tops moved by 0.15 eV (13% of their mean distance from the gas's level): 12 were lower by 0.2 to 1.3 eV, and 14 higher by 0.2 to 1.0. So the fastest rate at 250 °C moved over a hundredfold on 17 of 75 faces. Both searches share their potentials and their rules for sites, and can miss the same path. These are calculated steps on ideal slabs, and no forecast of whether or where a film grows, even where the methods agree. A rule that we built on such steps called 22 of 50 published cases of selective deposition rightly (44%), where always saying “no selectivity” gets 25."], "members": [{"member": "AcOH [acetic acid]", "note": "[C₂H₃O₂]* + Mo(C₆H₆)₂ → [C₂H₃O₂]Mo(C₆H₆)* + C₆H₆, where the inhibitor's group is in square brackets. Its top is a constrained structure, and no saddle.", "r²SCAN+rVV10": 1.36, "rev-vdW-DF2": 1.34, "optB88-vdW": 0.95, "HSE06-D3(BJ)": 1.48}, {"member": "SiMe₃(NMe₂) [(dimethylamino)trimethylsilane]", "note": "O–H* + Mo(C₆H₆)₂ → O–Mo(C₆H₆)(C₆H₆·H)*.", "r²SCAN+rVV10": 2.79, "rev-vdW-DF2": 2.95, "optB88-vdW": 2.56, "HSE06-D3(BJ)": 3.01, "ωB97M-V": 2.93}]}, {"quantity": "the whole precursor's adsorption energy on the layer with one molecule missing, in eV", "methods_and_checks": ["Plane-wave PAW DFT on slabs in the DFT code. Learned potentials proposed the structures, r²SCAN+rVV10 converged them, and any other method is a single point on those. Energies have no zero-point terms. Each member has the fastest of its searched reactions, by transition-state theory at 250 °C and 10 Pa, so the sort can change along the series. A product can fall back until its by-product leaves, or until a further step uses it up, which is assumed to take a second. An H atom that splits off an arriving molecule on a metal is assumed not to return. The layer is one packing in a small periodic cell, on an ideal slab, and a missing molecule repeats in every cell. A real layer has a range of gaps, and boundaries and dirt, and can spread aside to make room. A co-reactant can also change it, as by hydrolysing a silane's remaining ligands. So these numbers don't say whether a real film grows. No barrier in a layer has been checked against a measurement. Forty cases on layers were searched again, from another seed and with twice the effort. In r²SCAN+rVV10, 76 bound states moved by 0.06 eV on average (5% of the binding), and three were lower by 0.2 to 0.9 eV. 126 reactions' tops moved by 0.15 eV (13% of their mean distance from the gas's level): 12 were lower by 0.2 to 1.3 eV, and 14 higher by 0.2 to 1.0. So the fastest rate at 250 °C moved over a hundredfold on 17 of 75 faces. Both searches share their potentials and their rules for sites, and can miss the same path. These are calculated steps on ideal slabs, and no forecast of whether or where a film grows, even where the methods agree. A rule that we built on such steps called 22 of 50 published cases of selective deposition rightly (44%), where always saying “no selectivity” gets 25."], "members": [{"member": "AcOH [acetic acid]", "r²SCAN+rVV10": -0.58, "rev-vdW-DF2": -0.5, "optB88-vdW": -0.79, "HSE06-D3(BJ)": -0.57}, {"member": "SiMe₃(NMe₂) [(dimethylamino)trimethylsilane]", "r²SCAN+rVV10": -0.71, "rev-vdW-DF2": -0.64, "optB88-vdW": -0.94, "HSE06-D3(BJ)": -0.79, "ωB97M-V": -0.8}]}, {"quantity": "the energy of the fastest reaction's top on the layer with one molecule missing, from the reactants, in eV", "methods_and_checks": ["Plane-wave PAW DFT on slabs in the DFT code. Learned potentials proposed the structures, r²SCAN+rVV10 converged them, and any other method is a single point on those. Energies have no zero-point terms. Each member has the fastest of its searched reactions, by transition-state theory at 250 °C and 10 Pa, so the sort can change along the series. A product can fall back until its by-product leaves, or until a further step uses it up, which is assumed to take a second. An H atom that splits off an arriving molecule on a metal is assumed not to return. The layer is one packing in a small periodic cell, on an ideal slab, and a missing molecule repeats in every cell. A real layer has a range of gaps, and boundaries and dirt, and can spread aside to make room. A co-reactant can also change it, as by hydrolysing a silane's remaining ligands. So these numbers don't say whether a real film grows. No barrier in a layer has been checked against a measurement. Forty cases on layers were searched again, from another seed and with twice the effort. In r²SCAN+rVV10, 76 bound states moved by 0.06 eV on average (5% of the binding), and three were lower by 0.2 to 0.9 eV. 126 reactions' tops moved by 0.15 eV (13% of their mean distance from the gas's level): 12 were lower by 0.2 to 1.3 eV, and 14 higher by 0.2 to 1.0. So the fastest rate at 250 °C moved over a hundredfold on 17 of 75 faces. Both searches share their potentials and their rules for sites, and can miss the same path. These are calculated steps on ideal slabs, and no forecast of whether or where a film grows, even where the methods agree. A rule that we built on such steps called 22 of 50 published cases of selective deposition rightly (44%), where always saying “no selectivity” gets 25."], "members": [{"member": "AcOH [acetic acid]", "note": "[C₂H₃O₂]* + Mo(C₆H₆)₂ → [C₂H₃O₂]Mo(C₆H₆)* + C₆H₆, where the inhibitor's group is in square brackets. Its top is a constrained structure, and no saddle.", "r²SCAN+rVV10": 1.2, "rev-vdW-DF2": 1.21, "optB88-vdW": 0.8, "HSE06-D3(BJ)": 1.4}, {"member": "SiMe₃(NMe₂) [(dimethylamino)trimethylsilane]", "note": "O–H* + Mo(C₆H₆)₂ → O–Mo(C₆H₆)(C₆H₆·H)*.", "r²SCAN+rVV10": 1.48, "rev-vdW-DF2": 1.58, "optB88-vdW": 1.17, "HSE06-D3(BJ)": 1.59, "ωB97M-V": 1.8}]}]}